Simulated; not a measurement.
{"property": "how strain changes a point defect's energies", "host": "β-Si3N4", "formula": "Si3N4", "defect": "Mg on a site of Si paired with Mg on a site of Si", "symbol": "Mg_Si–Mg_Si", "method": "Plane-wave PAW DFT, in a supercell of 168 sites with one k-point away from Γ, Gaussian smearing of 0.01 eV and no symmetry, at 0 K and without vibrations, dispersion or spin–orbit coupling. Each charge starts from its own lowest site, structure and spin, which a search of many sites, rebonded shapes and random moves had found in r²SCAN and HSE06, without strain and with an older build. HSE06 relaxed the atoms to 0.005 eV/Å without strain, and to 0.01 at each strain of the series. DD-r²SCAN and r²SCAN each moved the atoms again, without strain. Each method has its own lattice and elastic constants, and its cutoff's middle is 510 eV in HSE06, 570 eV in DD-r²SCAN and 570 eV in r²SCAN. DD-r²SCAN is a dielectric-dependent global hybrid on r²SCAN, whose 24.8% of exact exchange is the inverse of r²SCAN's optical permittivity. Each relaxed cell was searched for lower electronic states, with an open shell's net spin held. A strained one starts from the unstrained structure and magnetic order, so another form may come lower under strain. Dipoles come from the stress less the perfect supercell's, averaged over the defect's own symmetry. Charged formation energies have Kumagai and Oba's correction, with r²SCAN's static permittivity and its slope in the strain. Their dipoles take the band edge's own slope, in place of the program's estimated offset.", "known_error": "Against measurements, and as a share of their mean size, HSE06 missed the volumes of 12 dopants in Si, Ge, GaAs and diamond by 20% on average, the pressure shifts of 16 levels in Si, Ge, GaAs and InP by 19%, and the traceless dipoles of 6 defects in Si and diamond by 26%, with every clear sign right. Most of those levels' shifts are largely the band's own. No other host was checked, and so no oxide or nitride.", "definitions": "Strain and stress are positive in tension. The conventional cell's a lies along x and its b in the plane of x and y, and tensors are listed as xx, yy, zz, yz, xz and xy. The elastic dipole is minus the formation energy's slope in the strain, with the atoms' chemical potentials fixed. The relaxation volume is that energy's slope in the pressure, where 1 Å³ is 6.24 meV/GPa. It's the crystal's change of volume at a fixed number of sites. An atom's listed neighbours are only its nearest, and may leave out bonds that are over about a tenth longer. A charged defect's values depend on where its electrons go, and have the Fermi level tied to the valence band's top unless they name the conduction band. Where a strain splits either edge, dipoles and slopes take its mean, while the series takes the highest valence state and the lowest conduction one. Under biaxial strain the crystal is a film on the named plane with a free face, and under uniaxial stress a bar along the named direction with free sides, both by linear elasticity. Slopes are for the printed orientation under each equivalent plane or direction. The series takes at each sign the one that lowers the energy most, as if the defect could turn. Each charge is oriented and turned by itself, so the difference of two charges' printed slopes needn't be a level's. The values hold only for the printed form and its copies under the host's symmetry. Any form on an unlike site or along an unlike bond wasn't strained, though it can lie close in energy and have slopes of the other sign.", "notes": ["At the charge -3: In the search this pair lay above its separated parts at every Fermi level, so it isn't bound, and would last only while they can't move.", "By the search it can also take the charge -4, -1, 0 and +1, at which it wasn't strained.", "All the methods share a supercell and k-point that needn't have the host's symmetry. Where an unpaired electron has nearly equal orbitals to choose from, that can pick one or turn the dipole."], "host_crystal": {"space_group": "P6_3/m", "a_b_c_Å": {"HSE06": [7.598, 7.598, 2.903], "DD-r²SCAN": [7.566, 7.566, 2.892], "r²SCAN": [7.605, 7.605, 2.906]}, "volume_per_atom_Å3": {"HSE06": 10.36, "DD-r²SCAN": 10.24, "r²SCAN": 10.4}, "bulk_modulus_GPa": {"HSE06": 257, "DD-r²SCAN": 269, "r²SCAN": 254}, "elastic_constants_in_HSE06_GPa": {"C11": 439, "C12": 199, "C13": 116, "C33": 571, "C44": 109, "C66": 120}, "band_gap_eV": {"HSE06": 5.78, "DD-r²SCAN": 7.01, "r²SCAN": 4.99}, "gap_under_pressure_meV_per_GPa": {"HSE06": 13.8, "DD-r²SCAN": 14.1, "r²SCAN": 14.4}, "dipole_to_add_per_unit_charge_for_the_conduction_band_in_HSE06_eV": [-4.3, -4.3, 21.1, 0.0, 0.0, 0.0]}, "states": [{"charge": -2, "net_spin_μB": 0, "structure_in_HSE06": {"point_group_within_0.1_Å": "1", "in_words": "One Mg has 4 N at 1.93 to 2.04 Å, and lies on a site of Si, which in the perfect crystal has 4 neighbours at a mean 1.73 Å. One Mg has 4 N at 1.92 to 2.05 Å, and lies on a site of Si, which in the perfect crystal has 4 neighbours at a mean 1.73 Å. One N lies between the sites, with 1 N at 1.54 Å, 1 Si at 1.76 Å and 2 Mg at 2.04 to 2.05 Å. A site of N, which in the perfect crystal has 3 neighbours at a mean 1.73 Å, is empty, with 2 Mg at 1.72 to 1.77 Å and 1 Si at 1.83 Å from its middle. The host's other largest moves are N by 0.51 Å.", "nearest_atoms_Å": ["Mg 0.07 -1.58 -0.22", "Mg -0.99 1.25 -0.20", "N 0.56 0.21 0.64", "N 0.46 0.14 2.18", "Si 2.05 0.84 -0.05", "N -1.08 2.30 1.41", "N -0.77 -2.14 -1.86", "N -0.95 2.23 -1.86", "N -0.77 -2.21 1.40", "N -2.47 0.00 -0.23", "N 1.88 -2.35 -0.23"]}, "Bader_charges_and_volumes_in_HSE06": "Mg +1.70 e and 4.8 Å³; Mg +1.69 e and 4.8 Å³; N -1.52 e and 13.2 Å³; the perfect host's N -2.39 e and 15.7 Å³; the perfect host's Si +3.19 e and 3.2 Å³", "elastic_dipole_eV": {"HSE06": [23.8, 29.1, 20.8, 3.7, 5.5, 3.2], "DD-r²SCAN": [24.6, 30.1, 21.2, 3.8, 5.7, 3.4], "r²SCAN": [24.5, 29.7, 20.7, 3.6, 5.3, 3.3]}, "relaxation_volume_Å3": {"HSE06": 15.4, "DD-r²SCAN": 15.2, "r²SCAN": 15.9}, "relaxation_volume_with_the_Fermi_level_at_the_conduction_band_Å3": {"HSE06": 11.0, "DD-r²SCAN": 10.7, "r²SCAN": 11.2}, "slopes_of_the_formation_energy": {"meV_per_%_of_biaxial_strain": {"(0 0 1)": {"HSE06": -444, "DD-r²SCAN": -462, "r²SCAN": -460}}, "meV_per_%_of_strain_under_uniaxial_stress": {"[1 0 0]": {"HSE06": -91, "DD-r²SCAN": -94, "r²SCAN": -95}, "[1 1 0]": {"HSE06": -187, "DD-r²SCAN": -194, "r²SCAN": -192}, "[0 1 0]": {"HSE06": -107, "DD-r²SCAN": -110, "r²SCAN": -112}}}}, {"charge": -3, "net_spin_μB": 1, "structure_in_HSE06": {"point_group_within_0.04_Å": "m", "in_words": "One Mg has 4 N at 1.93 to 1.95 Å, and lies on a site of Si, which in the perfect crystal has 4 neighbours at a mean 1.73 Å. One Mg has 4 N at 1.93 to 1.94 Å, and lies on a site of Si, which in the perfect crystal has 4 neighbours at a mean 1.73 Å. The largest moments, in μB, are 0.70 on N.", "nearest_atoms_Å": ["Mg 0.57 -1.47 0.00", "Mg -0.56 1.47 0.00", "N -0.29 -1.95 -1.66", "N -0.50 2.45 -1.66", "N -2.03 0.22 0.00", "N -0.29 -1.95 1.66", "N -0.50 2.45 1.66", "N 1.06 0.41 -0.01", "N 2.38 -2.21 0.01"]}, "Bader_charges_and_volumes_in_HSE06": "Mg +1.70 e and 4.6 Å³; Mg +1.69 e and 4.6 Å³", "elastic_dipole_eV": {"HSE06": [28.1, 31.6, 37.7, 0.0, 0.0, 4.5], "DD-r²SCAN": [28.9, 32.5, 38.9, 0.0, 0.0, 4.8], "r²SCAN": [28.2, 31.7, 36.9, 0.0, 0.0, 4.5]}, "relaxation_volume_Å3": {"HSE06": 20.2, "DD-r²SCAN": 19.8, "r²SCAN": 20.3}, "relaxation_volume_with_the_Fermi_level_at_the_conduction_band_Å3": {"HSE06": 13.5, "DD-r²SCAN": 13.0, "r²SCAN": 13.3}, "slopes_of_the_formation_energy": {"meV_per_%_of_biaxial_strain": {"(0 0 1)": {"HSE06": -444, "DD-r²SCAN": -457, "r²SCAN": -452}}, "meV_per_%_of_strain_under_uniaxial_stress": {"[1 0 0]": {"HSE06": -103, "DD-r²SCAN": -106, "r²SCAN": -106}, "[1 1 0]": {"HSE06": -196, "DD-r²SCAN": -203, "r²SCAN": -199}, "[0 1 0]": {"HSE06": -85, "DD-r²SCAN": -86, "r²SCAN": -87}}}}], "levels": [{"transition": "(-2/-3)", "above_the_valence_band_eV": {"HSE06": 2.35, "DD-r²SCAN": 2.62, "r²SCAN": 1.49}, "growth_of_its_distance_from_the_valence_band_meV_per_GPa": {"HSE06": 29, "DD-r²SCAN": 29, "r²SCAN": 27}, "growth_of_its_distance_from_the_conduction_band_meV_per_GPa": {"HSE06": -16, "DD-r²SCAN": -15, "r²SCAN": -13}}], "agreement_of_the_methods": "Each of the defect's volumes and slopes has 3 methods. Of the 14 that aren't close to zero, they agree on every sign, and their range is a median 4% of the largest size. They agree on the order of the charges' volumes.", "series_in_HSE06": {"hydrostatic_pressure": {"volume_change_%": [-1.5, 0.0, 1.5], "pressure_GPa": [3.96, 0.0, -3.74], "band_gap_eV": [5.837, 5.784, 5.731], "charge_-2": {"change_in_formation_energy_meV": [367, 0, -379], "mean_distance_from_Mg_to_its_4_nearest_N_Å": [1.951, 1.962, 1.974]}, "charge_-3": {"change_in_formation_energy_meV": [486, 0, -490], "mean_distance_from_Mg_to_its_4_nearest_N_Å": [1.925, 1.936, 1.948]}, "(-2/-3)_above_the_valence_band_eV": [2.47, 2.351, 2.24]}, "biaxial_strain_on_(0 0 1)": {"strain_%": [-2.0, -1.0, 0.0, 1.0, 2.0], "stress_GPa": [-12.24, -6.02, 0.0, 5.8, 11.34], "volume_change_per_unit_strain": 1.59, "band_gap_eV": [5.433, 5.61, 5.784, 5.918, 5.763], "rise_of_the_valence_top_beyond_its_mean_slope_meV": [2, 1, 0, 1, 4], "charge_-2": {"change_in_formation_energy_meV": [774, 418, 0, -473, -997], "mean_distance_from_Mg_to_its_4_nearest_N_Å": [1.946, 1.954, 1.962, 1.973, 1.984]}, "charge_-3": {"change_in_formation_energy_meV": [820, 430, 0, -466, -970], "mean_distance_from_Mg_to_its_4_nearest_N_Å": [1.915, 1.925, 1.936, 1.948, 1.96]}, "(-2/-3)_above_the_valence_band_eV": [2.397, 2.363, 2.351, 2.358, 2.379]}, "uniaxial_stress_along_[1 0 0]_unless_another_is_named": {"strain_%": [-1.0, 0.0, 1.0], "stress_GPa": [-3.38, 0.0, 3.43], "volume_change_per_unit_strain": 0.46, "band_gap_eV": [5.732, 5.784, 5.831], "charge_-2": {"direction": ["[1 0 0]", null, "[1 1 0]"], "change_in_formation_energy_meV": [73, 0, -200], "mean_distance_from_Mg_to_its_4_nearest_N_Å": [1.962, 1.962, 1.968]}, "charge_-3": {"direction": ["[0 1 0]", null, "[1 1 0]"], "change_in_formation_energy_meV": [74, 0, -211], "mean_distance_from_Mg_to_its_4_nearest_N_Å": [1.934, 1.936, 1.942]}, "(-2/-3)_above_the_valence_band_eV": [2.353, 2.351, 2.34]}}, "run_times": ["HSE06 relaxation and search for lower states of the perfect supercell, in the DFT code (168 atoms): 25 s on one H200.", "HSE06 relaxation and search for lower states, in the DFT code, 2 runs (168 atoms): 25 to 27 s each on one H100.", "HSE06 relaxations and searches for lower states under strain of the perfect supercell, in the DFT code, 4 runs (168 atoms): 36 to 72 s each on one H200.", "HSE06 relaxations and searches for lower states under strain of the perfect supercell, in the DFT code (168 atoms): 38 s on one H100.", "HSE06 relaxations and searches for lower states under strain, in the DFT code, 2 runs (168 atoms): 140 to 144 s each on one H100.", "DD-r²SCAN relaxation and search for lower states of the perfect supercell, in the DFT code (168 atoms): 33 s on one H100.", "DD-r²SCAN relaxation and search for lower states, in the DFT code, 2 runs (168 atoms): 32 to 33 s each on one H100.", "r²SCAN relaxation and search for lower states of the perfect supercell, in the DFT code (168 atoms): 95 s on 8 vCPUs (AMD EPYC).", "r²SCAN relaxation and search for lower states, in the DFT code, 2 runs (168 atoms): 130 to 183 s each on 8 vCPUs (AMD EPYC 9755)."]}